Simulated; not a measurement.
{"property": "segregation of a dopant, solute or vacancy to a planar fault", "host": "TiN", "host_structure": "rock-salt", "fault": "coherent twin boundary through the cations on (1 1 1)", "guest": "O on a site of N", "series": ["Guests on sites of N at the coherent twin boundary through the cations on (1 1 1) in rock-salt TiN"], "definition": "A segregation energy is that of the cell with the guest at a site, less that with it at the reference, 8.6 Å from the fault's middle. A negative one means that the fault binds the guest. The crystal is mirrored across the boundary.", "method": "r²SCAN, with plane waves and PAW, in a fixed periodic cell of 252 sites, in which the faults lie 17 Å apart and the guest 9.0 Å from its images. The learned potential PET-MAD, which knows no charge, relaxed 12 starts, with the guest or its neighbours pushed off each site. r²SCAN relaxed every atom, from each ideal site, keeping each start's symmetry. The plane waves faded out smoothly about a cutoff of 540 eV, with Gaussian smearing of 0.2 eV, and energies are taken to zero width. It was relaxed on 3×3×1 k-points, and its energy is on 8×8×2. The DFT code's search for lower electronic states ran on each final structure, on the coarser mesh, and included magnetic ones. PBEsol and RPBE repeated the main sites as single points on r²SCAN's structures, at 510 and 510 eV. The structures were scaled by 0.993 for PBEsol and 1.010 for RPBE, which brings the pure host to that functional's own volume. There is no spin–orbit coupling, and no vibration or temperature. Neighbours are listed out to 2.58 Å, or to 1.22 times the nearest one's distance if that is more.", "known_errors": "These segregation energies haven't been checked against measurements. Wider or longer cells, or denser k-meshes, moved the energies of ten substitutional solutes in nonmagnetic elemental metals by 0.005 eV (5%) on average, and at most by 0.02. Larger cells weren't tried in compounds. A search with three times the starts and no symmetry changed one of 13 cases drawn at random, none of them an interstitial, by over 0.01 eV. That was Ni in TiN, by 0.06, which can leave its site in several directions. A metal's expansion is an estimate, corrected by the finer mesh's stress and a guessed stiffness, and can differ by 0.05 Å from its relaxed structure's.", "doubts": ["Some of these results are doubtful; see the notes after them."], "segregation_energy_on_the_site_nearest_the_fault's_middle_eV": {"r2SCAN": -0.062, "PBEsol": -0.052, "RPBE": -0.035}, "agreement": "The methods agree on the sign. They span 0.027, or 54% of their mean size.", "sites": [{"height_ang": -1.29, "segregation_energy_eV": {"r2SCAN": -0.062, "PBEsol": -0.052, "RPBE": -0.035}, "r2SCAN": {"without_the_guest": {"neighbours_ang": "3 Ti at 2.096, 3 Ti at 2.159", "bader_charge_e": -1.8}, "neighbours_ang": "3 Ti at 2.172, 3 Ti at 2.221, 1 N at 2.584", "move_off_the_site_ang": 0.03, "bader_charge_e": -1.44, "segregation_on_the_coarser_mesh_eV": -0.074}}, {"height_ang": -3.7, "segregation_energy_eV": {"r2SCAN": -0.001, "PBEsol": 0.017, "RPBE": -0.003}, "r2SCAN": {"without_the_guest": {"neighbours_ang": "3 Ti at 2.116, 3 Ti at 2.126", "bader_charge_e": -1.82}, "neighbours_ang": "6 Ti at 2.216", "move_off_the_site_ang": 0.0, "bader_charge_e": -1.45, "segregation_on_the_coarser_mesh_eV": -0.026}}, {"height_ang": -6.16, "segregation_energy_eV": {"r2SCAN": 0.08}, "r2SCAN": {"without_the_guest": {"neighbours_ang": "6 Ti at 2.112", "bader_charge_e": -1.84}, "neighbours_ang": "3 Ti at 2.203, 3 Ti at 2.209", "move_off_the_site_ang": 0.0, "bader_charge_e": -1.46, "segregation_on_the_coarser_mesh_eV": 0.039}}, {"height_ang": -8.6, "role": "the reference", "stands_at_eV": 0.0, "r2SCAN": {"without_the_guest": {"neighbours_ang": "6 Ti at 2.120", "bader_charge_e": -1.83}, "neighbours_ang": "6 Ti at 2.207", "move_off_the_site_ang": 0.0, "bader_charge_e": -1.46}}], "change_in_the_fault's_energy_for_each_percent_of_those_sites_mJ_per_m2": {"about": "It's an estimate for dilute guests spread at random, with no segregation. One part sums the energies on the 4 atomic planes of N nearest the fault, and is uncertain by about 6.6, from the reference alone. The other is from the fault's own stress, as each per cent changes the lattice by +0.015%, taken as alike along all axes.", "r2SCAN": -1.6, "its_parts": {"from_the_sites": -2.6, "from_the_lattice": 1.0}}, "relaxation_volume_at_the_reference_from_the_cell's_pressure_r2SCAN_ang3": 0.8, "clean_fault_r2SCAN": {"energy_mJ_per_m2": 437, "expansion_along_the_normal_ang": 0.09, "volume_for_each_site_ang3": 9.53}, "perfect_crystal_r2SCAN": {"space_group": "Fm-3m (225)", "unstrained_cell_to_which_the_indices_refer": {"a_ang": 4.232, "b_ang": 4.232, "c_ang": 4.232, "alpha": 90.0, "beta": 90.0, "gamma": 90.0}, "bulk_modulus_at_fixed_shape_and_sites_GPa": 296}, "structures_r2SCAN": {"about": "The atoms are those nearest the guest, in Å from it, with z along the fault's normal.", "cell_ang": [[8.978, 0.0, 0.0], [-4.489, 7.775, 0.0], [0.0, 0.0, 34.388]], "at_a_height_of_-1.29_ang": ["O 0.000 0.000 0.000", "Ti 1.555 -0.898 -1.223", "Ti 0.000 1.796 -1.223", "Ti -1.555 -0.898 -1.223", "Ti 1.518 0.876 1.365", "Ti 0.000 -1.753 1.365", "Ti -1.518 0.876 1.365", "N 0.000 0.000 2.584", "N 1.497 0.864 -2.378", "N 0.000 -1.728 -2.378", "N -1.497 0.864 -2.378", "N 1.487 2.580 0.033", "N -1.491 -2.578 0.033", "N 2.978 -0.002 0.033", "N 1.491 -2.578 0.033", "N -2.978 -0.002 0.033", "N -1.487 2.580 0.033", "Ti 0.000 0.000 -3.610", "Ti 2.985 1.724 -1.155", "Ti 0.000 -3.447 -1.155", "Ti -2.985 1.724 -1.155", "Ti 2.988 -1.725 1.324", "Ti 0.000 3.450 1.324", "Ti -2.988 -1.725 1.324"], "at_the_reference": ["O 0.000 0.000 0.000", "Ti 1.558 0.899 1.280", "Ti 0.000 -1.799 1.280", "Ti 1.558 -0.899 -1.280", "Ti -1.558 0.899 1.280", "Ti 0.000 1.799 -1.280", "Ti -1.558 -0.899 -1.280", "N 1.489 2.578 0.000", "N -1.489 -2.578 0.000", "N 2.977 0.000 0.000", "N 1.489 -2.578 0.000", "N -2.977 0.000 0.000", "N -1.489 2.578 0.000", "N 1.491 0.861 -2.433", "N 1.491 -0.861 2.433", "N 0.000 -1.722 -2.433", "N 0.000 1.722 2.433", "N -1.491 0.861 -2.433", "N -1.491 -0.861 2.433", "Ti 0.000 0.000 3.646", "Ti 0.000 0.000 -3.646", "Ti 2.987 1.725 -1.223", "Ti 0.000 -3.449 -1.223", "Ti -2.987 1.725 -1.223", "Ti 2.987 -1.725 1.223", "Ti 0.000 3.449 1.223", "Ti -2.987 -1.725 1.223"]}, "notes_on_the_results": {"doubts": ["The two farthest sites differ by 0.080 eV, or 129% of the largest energy near the fault, so the reference is that uncertain."]}, "run_times": ["r²SCAN relaxation of the perfect crystal, in the DFT code (2 atoms): 21 s on 8 vCPUs (AMD EPYC).", "a search of a boundary's structures on the learned potential PET-MAD (28 atoms): 35 s on 16 vCPUs (Intel Xeon).", "r²SCAN relaxation of a fault, with single points of it and of the perfect crystal, in the DFT code (28 atoms): 541 s on 16 vCPUs (AMD EPYC).", "a search of a guest's sites and forms on the learned potential PET-MAD (252 atoms): 57 s on 16 vCPUs (Intel Xeon).", "r²SCAN runs of the wide cell without a guest, in the DFT code, 2 runs (252 atoms): 94 to 843 s each on 16 vCPUs (AMD EPYC).", "r²SCAN relaxation and single point of a guest at one site, in the DFT code, 4 runs (252 atoms): 1,055 to 5,585 s each on 32 vCPUs (AMD EPYC, Intel Xeon).", "PBEsol search for the perfect crystal's volume, in the DFT code (2 atoms): 8 s on 8 vCPUs (AMD EPYC).", "PBEsol single points on r²SCAN's structures, in the DFT code, 3 runs (252 atoms): 1,225 to 2,700 s each on 16 vCPUs (Intel Xeon).", "RPBE search for the perfect crystal's volume, in the DFT code (2 atoms): 6 s on 8 vCPUs (AMD EPYC).", "RPBE single points on r²SCAN's structures, in the DFT code, 3 runs (252 atoms): 699 to 1,992 s each on 16 vCPUs (AMD EPYC, Intel Xeon, Intel Xeon 6975P-C)."]}